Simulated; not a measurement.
{"series": "Adsorption of compounds of Hf on hydroxylated monoclinic HfO₂(-111), with 2.3 terminal OH, 2.3 bridging OH and 2.3 H₂O per nm²", "what_changes": "the ligands", "about": "These values are gathered from the members' own records, and the series may have further members that aren't given here. A pair of members is compared in the methods that have both. The methods disagree on it if two put it in opposite orders, each by more than any stated margin, and it's otherwise too close to tell if one is within that margin. Signs are counted likewise. A percentage is null where the mean size is within the margin. Agreement between methods doesn't show that they're right.", "quantities": [{"quantity": "adsorption energy, in eV", "methods_and_checks": ["Plane-wave PAW DFT, with one adsorbate in a periodic slab's cell. A learned potential proposed the poses, r²SCAN+rVV10 relaxed the best, and the other functionals took its lowest structure, which they relaxed again on metals and left as it was elsewhere, so another form may be lower in them. Each value is for the lowest structure found in which the adsorbate stays whole, counted from the clean slab and the free adsorbate, and is negative for binding. A member that reacted in every start, or in effect in its lowest structure, is missing. Reactions weren't searched for and no barrier was calculated, so a member with no remark on a lower product may be only metastable too. Members can also differ in their cell, as each one's coverage shows, and unlike surfaces in their slab's thickness and in how fully they're ended."], "members": [{"member": "HfCl4", "note": "0.8 per nm²; Hf bonded to the surface's O at 2.11 Å, hydrogen-bonded, with 1 O–H bond of the slab opened; its class is unchecked against measurements", "r²SCAN+rVV10": -2.85, "rev-vdW-DF2": -2.27, "RPBE-D3": -1.99, "HSE06-D3": -3.01, "ωB97M-V": -3.05}, {"member": "Hf(NMe2)4", "note": "0.8 per nm²; Hf bonded to the surface's O at 2.34 Å, with 1 Hf–O bond of the slab opened; the search also met a lower product of a reaction, at -4.08 eV in r²SCAN+rVV10; its class is unchecked against measurements", "r²SCAN+rVV10": -1.74, "rev-vdW-DF2": -1.21, "RPBE-D3": -1.37, "HSE06-D3": -1.81, "ωB97M-V": -1.85}, {"member": "HfCp(NMe2)3", "note": "0.8 per nm²; hydrogen-bonded; its class is unchecked against measurements", "r²SCAN+rVV10": -1.09, "rev-vdW-DF2": -0.87, "RPBE-D3": -1.05, "HSE06-D3": -1.24, "ωB97M-V": -1.15}, {"member": "Hf(NEtMe)4", "note": "0.8 per nm²; Hf bonded to the surface's O at 2.28 Å, hydrogen-bonded, with 1 O–H bond of the slab opened; the search also met a lower product of a reaction, at -2.61 eV in r²SCAN+rVV10; its class is unchecked against measurements", "r²SCAN+rVV10": -1.52, "rev-vdW-DF2": -1.15, "RPBE-D3": -1.35, "HSE06-D3": -1.65, "ωB97M-V": -1.59}], "agreement": {"margin": 0.05, "all methods": {"on_each_member's_sign": {"agree": 4, "disagree": 0}, "on_each_pair's_order": {"agree": 5, "disagree": 0, "too_close_to_tell": 1}}, "rev-vdW-DF2 against r²SCAN+rVV10": {"on_each_member's_sign": {"agree": 4, "disagree": 0}, "on_each_pair's_order": {"agree": 6, "disagree": 0}, "mean_difference": 0.425, "mean_absolute_difference_as_percent_of_the_mean_size": 23.6, "mean_absolute_difference_in_changes_between_members_as_percent_of_their_mean_size": 22.5}, "RPBE-D3 against r²SCAN+rVV10": {"on_each_member's_sign": {"agree": 4, "disagree": 0}, "on_each_pair's_order": {"agree": 5, "disagree": 0, "too_close_to_tell": 1}, "mean_difference": 0.36, "mean_absolute_difference_as_percent_of_the_mean_size": 20.0, "mean_absolute_difference_in_changes_between_members_as_percent_of_their_mean_size": 48.4}, "HSE06-D3 against r²SCAN+rVV10": {"on_each_member's_sign": {"agree": 4, "disagree": 0}, "on_each_pair's_order": {"agree": 6, "disagree": 0}, "mean_difference": -0.127, "mean_absolute_difference_as_percent_of_the_mean_size": 7.1, "mean_absolute_difference_in_changes_between_members_as_percent_of_their_mean_size": 5.3}, "ωB97M-V against r²SCAN+rVV10": {"on_each_member's_sign": {"agree": 4, "disagree": 0}, "on_each_pair's_order": {"agree": 6, "disagree": 0}, "mean_difference": -0.11, "mean_absolute_difference_as_percent_of_the_mean_size": 6.1, "mean_absolute_difference_in_changes_between_members_as_percent_of_their_mean_size": 8.4}}}]}